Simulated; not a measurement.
{"series": "Adsorption of HfCl4 on bare oxides, beyond DFT", "what_changes": "the oxide", "about": "These values are gathered from the members' own records, and the series may have further members that aren't given here. A pair of members is compared in the methods that have both. The methods disagree on it if two put it in opposite orders, each by more than any stated margin, and it's otherwise too close to tell if one is within that margin. Signs are counted likewise. A percentage is null where the mean size is within the margin. Agreement between methods doesn't show that they're right.", "quantities": [{"quantity": "adsorption energy, in eV", "methods_and_checks": ["Plane-wave PAW DFT, with one adsorbate in a periodic slab's cell. A learned potential proposed the poses, r²SCAN+rVV10 relaxed the best, and the other functionals took its lowest structure, which they relaxed again on metals and left as it was elsewhere, so another form may be lower in them. Each value is for the lowest structure found in which the adsorbate stays whole, counted from the clean slab and the free adsorbate, and is negative for binding. A member that reacted in every start, or in effect in its lowest structure, is missing. Reactions weren't searched for and no barrier was calculated, so a member with no remark on a lower product may be only metastable too. Members can also differ in their cell, as each one's coverage shows, and unlike surfaces in their slab's thickness and in how fully they're ended. The methods beyond DFT are single points on r²SCAN+rVV10's structures. The RPA takes the whole slab and PBEsol's orbitals, and rSE adds renormalised single excitations. A CCSD(T)-corrected value is RPA+rSE's on the slab, or failing that r²SCAN+rVV10's, plus CCSD(T)'s difference from it on a capped cluster."], "members": [{"member": "bare MgO(100)", "note": "0.7 per nm²; Hf bonded to the surface's O at 1.92 Å, with 1 Mg–O bond of the slab opened; in r²SCAN+rVV10 its class is unchecked against measurements; in RPA+rSE its class is unchecked against measurements", "RPA+rSE": -2.38, "RPA": -2.13, "r²SCAN+rVV10": -2.46, "rev-vdW-DF2": -2.03, "RPBE-D3": -2.16, "HSE06-D3": -2.95, "ωB97M-V": -2.57}, {"member": "bare α-Al₂O₃(0001)", "note": "0.7 per nm²; Hf bonded to the surface's O at 2.07 Å; the search also met a lower product of a reaction, at -4.51 eV in r²SCAN+rVV10; in r²SCAN+rVV10 its class is unchecked against measurements; in RPA+rSE its class is unchecked against measurements", "RPA+rSE": -4.35, "RPA": -4.03, "r²SCAN+rVV10": -4.37, "rev-vdW-DF2": -3.95, "RPBE-D3": -3.69, "HSE06-D3": -4.61, "ωB97M-V": -4.49}, {"member": "bare α-quartz SiO₂(0001), closed by siloxane bridges", "note": "0.7 per nm²; no bond to the surface; in r²SCAN+rVV10 its class is unchecked against measurements; in CCSD(T) its class is unchecked against measurements", "CCSD(T)-corrected": -0.35, "RPA+rSE": -0.37, "RPA": -0.3, "r²SCAN+rVV10": -0.39, "rev-vdW-DF2": -0.34, "RPBE-D3": -0.42, "HSE06-D3": -0.56, "ωB97M-V": -0.44}, {"member": "bare anatase TiO₂(101)", "note": "0.9 per nm²; Hf bonded to the surface's O at 2.07 Å; in r²SCAN+rVV10 its class is unchecked against measurements; in RPA+rSE its class is unchecked against measurements", "RPA+rSE": -3.2, "RPA": -2.3, "r²SCAN+rVV10": -2.64, "rev-vdW-DF2": -2.09, "RPBE-D3": -1.55, "HSE06-D3": -2.9, "ωB97M-V": -2.72}, {"member": "bare wurtzite ZnO(10-10)", "note": "0.7 per nm²; Hf bonded to the surface's O at 2.02 Å; in r²SCAN+rVV10 its class is unchecked against measurements; in RPA+rSE its class is unchecked against measurements", "RPA+rSE": -4.05, "RPA": -3.68, "r²SCAN+rVV10": -4.05, "rev-vdW-DF2": -3.44, "RPBE-D3": -3.36, "HSE06-D3": -4.24, "ωB97M-V": -4.22}, {"member": "bare β-Ga₂O₃(010)", "note": "0.7 per nm²; Hf bonded to the surface's O at 2.06 Å, with 1 Ga–O bond of the slab opened; counted from a metastable form of the clean slab; the search also met a lower product of a reaction, at -4.47 eV in r²SCAN+rVV10; in r²SCAN+rVV10 its class is unchecked against measurements; in RPA+rSE its class is unchecked against measurements", "RPA+rSE": -3.83, "RPA": -3.59, "r²SCAN+rVV10": -3.89, "rev-vdW-DF2": -3.36, "RPBE-D3": -2.99, "HSE06-D3": -4.04, "ωB97M-V": -4.02}, {"member": "bare bixbyite Y₂O₃(111)", "note": "0.5 per nm²; Hf bonded to the surface's O at 1.88 Å; the search also met a lower product of a reaction, at -5.44 eV in r²SCAN+rVV10; in r²SCAN+rVV10 its class is unchecked against measurements; in RPA+rSE its class is unchecked against measurements", "RPA+rSE": -3.79, "RPA": -3.61, "r²SCAN+rVV10": -3.87, "rev-vdW-DF2": -3.41, "RPBE-D3": -3.24, "HSE06-D3": -4.14, "ωB97M-V": -4.02}, {"member": "bare monoclinic ZrO₂(-111)", "note": "0.8 per nm²; Hf bonded to the surface's O at 1.99 Å, with 1 Hf–Cl bond much stretched; in r²SCAN+rVV10 its class is unchecked against measurements; its own record has a doubt; in RPA+rSE its class is unchecked against measurements", "RPA+rSE": -3.52, "RPA": -3.2, "r²SCAN+rVV10": -3.42, "rev-vdW-DF2": -2.88, "RPBE-D3": -2.45, "HSE06-D3": -3.71, "ωB97M-V": -3.7}, {"member": "bare bixbyite In₂O₃(111)", "note": "0.6 per nm²; Hf bonded to the surface's O at 1.96 Å, with 1 Hf–Cl bond much stretched; the search also met a lower product of a reaction, at -3.62 eV in r²SCAN+rVV10; in r²SCAN+rVV10 its class is unchecked against measurements; its own record has a doubt; in RPA+rSE its class is unchecked against measurements", "RPA+rSE": -2.67, "RPA": -2.58, "r²SCAN+rVV10": -2.86, "rev-vdW-DF2": -2.38, "RPBE-D3": -2.26, "HSE06-D3": -3.06, "ωB97M-V": -3.02}, {"member": "bare rutile SnO₂(110)", "note": "0.8 per nm²; Hf bonded to the surface's O at 2.08 Å, with 2 Hf–Cl bonds much stretched; the search also met a lower product of a reaction, at -4.23 eV in r²SCAN+rVV10; in r²SCAN+rVV10 its class is unchecked against measurements; its own record has a doubt; in RPA+rSE its class is unchecked against measurements", "RPA+rSE": -3.02, "RPA": -2.94, "r²SCAN+rVV10": -3.27, "rev-vdW-DF2": -2.65, "RPBE-D3": -2.39, "HSE06-D3": -3.46, "ωB97M-V": -3.54}, {"member": "bare hexagonal La₂O₃(0001)", "note": "0.8 per nm²; Hf bonded to the surface's O at 1.89 Å; in r²SCAN+rVV10 its class is unchecked against measurements; in RPA+rSE its class is unchecked against measurements", "RPA+rSE": -2.68, "RPA": -2.7, "r²SCAN+rVV10": -2.9, "rev-vdW-DF2": -2.43, "RPBE-D3": -2.16, "HSE06-D3": -3.36, "ωB97M-V": -2.97}, {"member": "bare monoclinic HfO₂(-111)", "note": "0.8 per nm²; Hf bonded to the surface's O at 1.99 Å, with 1 Hf–Cl bond much stretched; in r²SCAN+rVV10 its class is unchecked against measurements; its own record has a doubt; in RPA+rSE its class is unchecked against measurements", "RPA+rSE": -3.59, "RPA": -3.26, "r²SCAN+rVV10": -3.48, "rev-vdW-DF2": -2.89, "RPBE-D3": -2.49, "HSE06-D3": -3.72, "ωB97M-V": -3.75}], "agreement": {"margin": 0.05, "all methods": {"on_each_member's_sign": {"agree": 12, "disagree": 0}, "on_each_pair's_order": {"agree": 57, "disagree": 5, "too_close_to_tell": 4}}, "RPA against RPA+rSE": {"on_each_member's_sign": {"agree": 12, "disagree": 0}, "on_each_pair's_order": {"agree": 61, "disagree": 3, "too_close_to_tell": 2}, "mean_difference": 0.261, "mean_absolute_difference_as_percent_of_the_mean_size": 8.5, "mean_absolute_difference_in_changes_between_members_as_percent_of_their_mean_size": 21.7}, "r²SCAN+rVV10 against RPA+rSE": {"on_each_member's_sign": {"agree": 12, "disagree": 0}, "on_each_pair's_order": {"agree": 61, "disagree": 3, "too_close_to_tell": 2}, "mean_difference": -0.0125, "mean_absolute_difference_as_percent_of_the_mean_size": 4.5, "mean_absolute_difference_in_changes_between_members_as_percent_of_their_mean_size": 19.5}, "rev-vdW-DF2 against RPA+rSE": {"on_each_member's_sign": {"agree": 12, "disagree": 0}, "on_each_pair's_order": {"agree": 59, "disagree": 3, "too_close_to_tell": 4}, "mean_difference": 0.467, "mean_absolute_difference_as_percent_of_the_mean_size": 15.0, "mean_absolute_difference_in_changes_between_members_as_percent_of_their_mean_size": 26.8}, "RPBE-D3 against RPA+rSE": {"on_each_member's_sign": {"agree": 12, "disagree": 0}, "on_each_pair's_order": {"agree": 58, "disagree": 4, "too_close_to_tell": 4}, "mean_difference": 0.691, "mean_absolute_difference_as_percent_of_the_mean_size": 22.4, "mean_absolute_difference_in_changes_between_members_as_percent_of_their_mean_size": 44.7}, "HSE06-D3 against RPA+rSE": {"on_each_member's_sign": {"agree": 12, "disagree": 0}, "on_each_pair's_order": {"agree": 59, "disagree": 3, "too_close_to_tell": 4}, "mean_difference": -0.275, "mean_absolute_difference_as_percent_of_the_mean_size": 10.4, "mean_absolute_difference_in_changes_between_members_as_percent_of_their_mean_size": 24.2}, "ωB97M-V against RPA+rSE": {"on_each_member's_sign": {"agree": 12, "disagree": 0}, "on_each_pair's_order": {"agree": 60, "disagree": 3, "too_close_to_tell": 3}, "mean_difference": -0.167, "mean_absolute_difference_as_percent_of_the_mean_size": 7.9, "mean_absolute_difference_in_changes_between_members_as_percent_of_their_mean_size": 20.1}}}]}